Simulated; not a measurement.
{"series": "Slip in rock-salt HfC", "what_changes": "the fault or slip", "about": "These values are gathered from the members' own records, and the series may have further members that aren't given here. A pair of members is compared in the methods that have both. The methods disagree on it if two put it in opposite orders, each by more than any stated margin, and it's otherwise too close to tell if one is within that margin. Signs are counted likewise. A percentage is null where the mean size is within the margin. Agreement between methods doesn't show that they're right.", "quantities": [{"quantity": "the highest energy on the straight path, in mJ/m²", "methods_and_checks": ["r²SCAN relaxed a member in the DFT code, with plane waves and PAW, and any other functional is a single point on that structure, scaled to its own volume but for HSE06 and TASK. The energy of slip hasn't been checked against measurements."], "members": [{"member": "slip by 1/2[1 -1 0] on (1 1 0)", "r2SCAN": 2322.0, "PBEsol": 2503.0, "RPBE": 2121.0, "LDA": 2606.0}, {"member": "slip by 1/2[1 -1 0] on (1 1 1)", "r2SCAN": 3639.0, "PBEsol": 3754.0, "RPBE": 3321.0, "LDA": 3899.0}, {"member": "slip by 1/2[1 1 0] on (0 0 1)", "r2SCAN": 3230.0, "PBEsol": 3215.0, "RPBE": 2887.0, "LDA": 3353.0}, {"member": "slip by 1/6[-1 -1 2] on (1 1 1)", "note": "The free path ends 0.52 Å to one side of the vector, so it leads to another fault.", "r2SCAN": 2934.0, "PBEsol": 2921.0, "RPBE": 2695.0, "LDA": 3011.0}], "agreement": {"margin": 5.0, "all methods": {"on_each_member's_sign": {"agree": 4, "disagree": 0}, "on_each_pair's_order": {"agree": 6, "disagree": 0}}, "PBEsol against r2SCAN": {"on_each_member's_sign": {"agree": 4, "disagree": 0}, "on_each_pair's_order": {"agree": 6, "disagree": 0}, "mean_difference": 67.0, "mean_absolute_difference_as_percent_of_the_mean_size": 2.7, "mean_absolute_difference_in_changes_between_members_as_percent_of_their_mean_size": 16.9}, "RPBE against r2SCAN": {"on_each_member's_sign": {"agree": 4, "disagree": 0}, "on_each_pair's_order": {"agree": 6, "disagree": 0}, "mean_difference": -275.0, "mean_absolute_difference_as_percent_of_the_mean_size": 9.1, "mean_absolute_difference_in_changes_between_members_as_percent_of_their_mean_size": 11.9}, "LDA against r2SCAN": {"on_each_member's_sign": {"agree": 4, "disagree": 0}, "on_each_pair's_order": {"agree": 6, "disagree": 0}, "mean_difference": 186.0, "mean_absolute_difference_as_percent_of_the_mean_size": 6.1, "mean_absolute_difference_in_changes_between_members_as_percent_of_their_mean_size": 17.8}}}]}